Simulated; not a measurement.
{"subject": "Segregation of Cu to the Σ5 (210)[001] symmetric tilt boundary of Ir (fcc)", "series": ["Guests at the Σ5 (210)[001] symmetric tilt boundary of Ir (fcc), in which the guest changes", "Cu at the grain boundaries of Ir (fcc), in which the boundary changes", "Cu at the Σ5 (210)[001] symmetric tilt boundary of fcc metals, in which the host changes"], "method": "Plane-wave PAW r²SCAN, at a cutoff of 570 eV, with no spin–orbit coupling, zero-point energy or entropy. The periodic cell has 150 sites and one guest for every 0.83 nm² of the boundary, 8.6 Å from its images. Its size is fixed, and its second boundary, whose atoms are held, is 13.3 Å away. The learned potential PET-MAD proposed forms at the boundary from 24 starts. r²SCAN relaxed 6 of those forms, mostly the likeliest to be lowest. The perfect crystal, in a cell of 108 sites, was searched likewise. The starts had the guest both on sites and in holes, and an atom that it replaces goes to the perfect crystal. The boundary has more symmetry than the whole cell, so some of the forms that were relaxed may be near copies. Only the lowest of any that match is listed. A guest beside a vacancy wasn't tried, and a large one may lie lower there. Relaxations ran to 0.015 eV/Å, looser than the program's default, on 5 k-points with a Gaussian smearing of 0.25 eV. Each energy is a single point on 25 k-points, at a smearing of 0.15 eV, with a search for lower electronic states, extrapolated to no smearing. In those the program solves a few k-points and interpolates to the rest, which isn't its default, and the search's trials take a coarser mesh. The other cells' meshes are about as dense. The other methods are such single points on r²SCAN's lowest structures, scaled to their own volume of Ir: PBEsol (360 eV, lengths × 0.9959) and RPBE (360 eV, lengths × 1.011). Neighbours are an element's atoms up to 1.25 times as far as its nearest. A segregation energy is a form's energy less that of the guest's lowest form in the perfect crystal, so a negative one means that the boundary binds it. Whether the guest would dissolve or precipitate isn't tested.", "known_errors": "In our tests on 14 cases in metals, twice the area moved the lowest segregation energy by 0.04 eV on average (6% of the mean size, and at most 0.20 eV), and the change in the work of separation by 0.05 eV on average (5% of the mean size, and at most 0.39 eV). Harder searches on other potentials found a form over 0.05 eV lower, in the bulk or at the boundary, in none of 40 random cases, and on the faces in 1 of 40.", "lab_check": "This sort missed its lab check, of segregation energies in metals. Differences between guests' enthalpies in one metal were off by 0.43 eV, or 139% of their measured size. The median of three of our higher-energy boundaries stood for a polycrystal. Ours is the lowest site's energy at 0 K, while a measurement is made hot, and averages over many sites.", "clean_boundary": {"method": "r²SCAN", "crystal": "fcc", "sigma": 5, "disorientation_deg": 36.87, "energy_J_m2": 1.634, "excess_volume_A": 0.4, "work_of_separation_J_m2": 5.07, "roomiest_hole_radius_A": 2.25, "roomiest_hole_radius_in_the_bulk_A": 1.92, "repeat_in_coincidence_cells": 1, "found_by": "A search of 5,099 trials on interatomic potentials, ranked by the learned PET-MAD, varied the grains' slide, the boundary's number of atoms and its repeat, at the crystal's composition. r²SCAN relaxed the lowest candidates, and this is the lowest of those that ended soundly, or the simplest that ties with it."}, "in_the_perfect_crystal": [{"form": "in place of Ir", "r²SCAN": {"site_without_the_guest": {"neighbours": "12 Ir at a mean 2.72 Å", "Voronoi_volume_A3": 14.2}, "guest_to_neighbours_A": {"Ir": [2.71, 2.71, 2.71, 2.71, 2.71, 2.72, 2.72, 2.72, 2.72, 2.72, 2.72, 2.72]}, "guest_Voronoi_volume_A3": 14.2, "largest_move_of_the_host_A": 0.02, "guest_Bader_charge_e": 0.39}}], "at_the_boundary": [{"form": "in place of Ir, 3.7 Å from the plane (the tightest site)", "r²SCAN": {"site_without_the_guest": {"neighbours": "12 Ir at a mean 2.72 Å", "Voronoi_volume_A3": 14.2}, "guest_to_neighbours_A": {"Ir": [2.61, 2.67, 2.67, 2.67, 2.68, 2.69, 2.71, 2.73, 2.76, 2.76, 2.79, 2.79]}, "guest_Voronoi_volume_A3": 14.1, "largest_move_of_the_host_A": 0.08, "guest_Bader_charge_e": 0.38, "segregation_energy_eV": -0.21}}, {"form": "in place of Ir, 2.8 Å from the plane", "r²SCAN": {"site_without_the_guest": {"neighbours": "12 Ir at a mean 2.73 Å", "Voronoi_volume_A3": 14.3}, "guest_to_neighbours_A": {"Ir": [2.59, 2.59, 2.67, 2.68, 2.68, 2.7, 2.72, 2.72, 2.75, 2.75, 2.76, 2.99]}, "guest_Voronoi_volume_A3": 14.1, "largest_move_of_the_host_A": 0.06, "guest_Bader_charge_e": 0.39, "segregation_energy_eV": -0.11}}, {"form": "in place of Ir, on the plane (the roomiest site)", "r²SCAN": {"site_without_the_guest": {"neighbours": "12 Ir at a mean 2.85 Å", "Voronoi_volume_A3": 16.9}, "guest_to_neighbours_A": {"Ir": [2.78, 2.81, 2.82, 2.82, 2.83, 2.83, 2.87, 2.87, 2.88, 2.88, 2.92, 2.93]}, "guest_Voronoi_volume_A3": 17.1, "largest_move_of_the_host_A": 0.04, "guest_Bader_charge_e": 0.39, "segregation_energy_eV": -0.09}}, {"form": "in place of Ir, 1.8 Å from the plane", "r²SCAN": {"site_without_the_guest": {"neighbours": "11 Ir at a mean 2.74 Å", "Voronoi_volume_A3": 15.5}, "guest_to_neighbours_A": {"Ir": [2.63, 2.69, 2.69, 2.73, 2.75, 2.75, 2.79, 2.79, 2.81, 2.81, 2.83]}, "guest_Voronoi_volume_A3": 15.8, "largest_move_of_the_host_A": 0.05, "guest_Bader_charge_e": 0.39, "segregation_energy_eV": 0.0}}], "lowest_form": {"segregation_energy_eV": {"r²SCAN": -0.21, "PBEsol": -0.2, "RPBE": -0.18}, "agreement": "The methods agree on the sign. In r²SCAN, PBEsol and RPBE the boundary binds the guest. They span 0.03 eV, or 14% of the largest."}, "cohesion": {"method": "The cell is parted at the weakest cut that was found for the clean boundary (others may be as weak) by 13 Å of vacuum, with a dipole correction, and relaxed. The change in the work of separation is the guest's energy on the faces less that in its lowest form at the boundary (Rice and Wang's measure), so a positive one strengthens it and a negative one embrittles it. This is ideal brittle parting, with no plasticity, and it matters only as far as the guest gathers there. r²SCAN relaxed 2 of the potential's forms on the faces. Some places that would also draw an added Ir atom out of the perfect crystal aren't counted for an added guest.", "lab_check": "This sort passed its lab check, of the sign of a guest's effect on cohesion in metals. Most of those measurements are loose, and the size of the change is unchecked.", "doubts": ["Some of these results are doubtful; see the notes after them."], "with_the_guest_in_its_lowest_form_on_or_just_under_either_face": {"form": "in place of Ir, in the outermost plane of a face", "r²SCAN": {"site_without_the_guest": {"neighbours": "6 Ir at a mean 2.63 Å"}, "guest_to_neighbours_A": {"Ir": [2.55, 2.55, 2.57, 2.7, 2.7, 2.73]}, "largest_move_of_the_host_A": 0.06, "guest_Bader_charge_e": 0.31, "change_in_work_function_eV": -0.05, "segregation_energy_eV": -1.31}, "change_in_work_of_separation_eV_per_guest": {"r²SCAN": -1.09, "PBEsol": -1.22, "RPBE": -1.1}, "at_this_coverage": {"r²SCAN": {"J_m2": -0.21, "percent_of_the_clean_work": -4.2}}, "agreement": "The methods agree on the sign. In r²SCAN, PBEsol and RPBE it lowers the work of separation of the boundary. They span 0.13 eV, or 11% of the largest."}, "with_the_guest_left_where_that_cut_finds_it": "That cut misses the guest, which stays 2.5 Å under a face.", "notes_on_the_results": {"doubts": ["So its faces are metastable, and the value of a guest that disturbs them is unsure by up to about 0.5 eV."]}}, "structure": {"about": "The lowest form at the boundary, relaxed in r²SCAN, in Å, from the guest outwards. The boundary is normal to z.", "cell": [[9.612, 4.299, 0.0], [0.0, 8.598, 0.0], [0.0, 0.0, 26.601]], "atoms": "Cu 0.00 0.00 0.00; Ir 0.00 -0.88 2.45; Ir 0.00 0.83 -2.54; Ir -1.93 1.68 -0.77; Ir 1.93 1.68 -0.77; Ir -1.92 -0.89 -1.64; Ir 1.92 -0.90 -1.64; Ir 0.00 2.55 0.93; Ir 0.00 -2.61 -0.77; Ir 1.92 -1.75 0.93; Ir -1.92 -1.75 0.93; Ir 1.92 0.82 1.84; Ir -1.92 0.82 1.84; Ir 0.00 -1.76 -3.31; Ir 0.00 3.40 -1.64; Ir -3.83 -0.01 0.03; Ir 3.83 -0.01 0.03; Ir 0.00 -3.46 1.83; Ir 0.00 1.61 3.69; Ir -1.92 2.53 -3.33; Ir 1.92 2.53 -3.33; Ir 1.93 3.37 2.50; Ir -1.93 3.37 2.50; Ir 1.92 -0.05 -4.23; Ir -1.92 -0.05 -4.23; Ir -3.85 0.82 -2.55; Ir 3.86 -0.92 2.50; Ir 3.85 0.82 -2.55; Ir -3.86 -0.92 2.50; Ir -3.84 2.54 0.93; Ir 3.84 2.54 0.93; Ir 1.93 4.29 0.03; Ir -3.84 -2.61 -0.77; Ir -1.92 -3.48 -2.55; Ir -1.93 -4.31 0.03; Ir 0.00 -0.98 4.87; Ir -1.94 -2.71 3.73; Ir 1.94 -2.71 3.73; Ir 0.00 1.67 -5.11; Ir -3.84 -1.77 -3.33; Ir 3.84 -1.77 -3.33; Ir 3.85 3.41 -1.65; Ir -3.84 -3.47 1.84; Ir -3.83 1.61 3.70; Ir 3.84 1.61 3.70; Ir -1.92 0.79 5.56; Ir 1.92 0.79 5.56; Ir 0.00 -0.92 -5.91; Ir 0.00 4.25 -4.23; Ir 1.92 5.12 -2.55; Ir -1.92 -2.63 -5.11; Ir 1.92 -2.63 -5.11; Ir -1.92 3.33 4.91; Ir 1.92 3.33 4.91; Ir -3.85 -0.98 4.91; Ir 3.85 -0.98 4.91; Ir 0.00 -3.51 5.57; Ir -3.85 1.67 -5.10; Ir 3.85 1.67 -5.10; Ir 3.84 5.13 1.84; Ir -3.84 -5.19 -1.65; Ir 0.00 2.51 6.48; Ir 1.92 -1.79 6.47; Ir -1.92 -1.79 6.47; Ir -1.92 3.37 -5.92; Ir 1.93 3.37 -5.92; Ir -3.84 -0.93 -5.92; Ir 3.85 -0.93 -5.92; Ir 3.84 4.25 -4.24; Ir -1.92 0.81 -6.81; Ir 1.92 0.81 -6.81; Ir 3.84 5.99 -0.77; Ir -3.84 -4.35 -4.24; Ir 0.00 -0.06 7.35; Ir -3.85 -3.51 5.57; Ir 0.00 -3.48 -6.81; Ir -3.84 2.51 6.49; Ir 3.84 2.51 6.49; Ir 0.00 2.53 -7.72; Ir -1.92 -1.77 -7.72; Ir 1.92 -1.77 -7.72; Ir -3.84 -0.05 7.37; Ir 3.84 -0.05 7.37; Ir 0.00 -0.01 -8.39; Ir 3.85 5.09 5.57; Ir -3.84 -3.49 -6.81; Ir -1.92 1.65 8.18; Ir 1.92 1.65 8.18; Ir 0.00 -2.65 8.18; Ir 1.92 4.25 7.38; Ir -1.92 -4.35 7.38; Ir -3.84 2.53 -7.72; Ir 3.85 2.53 -7.72; Ir -3.84 -0.01 -8.39; Ir 3.85 -0.01 -8.39; Ir -1.92 -0.92 9.06; Ir 1.92 -0.92 9.06; Ir 3.85 5.11 -6.81; Ir -3.84 -2.65 8.19; Ir 1.92 4.29 -8.39; Ir -1.92 -4.31 -8.39; Ir 0.00 3.37 9.06; Ir -1.92 1.72 -9.59; Ir 1.92 1.72 -9.59; Ir 0.00 -2.58 -9.59; Ir 0.00 0.79 9.96; Ir 3.85 3.37 9.06; Ir -3.84 -2.58 -9.59; Ir 3.85 0.79 9.96; Ir -3.85 0.79 9.96; Ir -1.92 -3.51 9.96; Ir 0.00 -0.04 -10.79; Ir 3.84 5.95 8.19; Ir 0.00 -1.80 10.74; Ir -3.84 -5.22 9.06; Ir -1.92 2.50 10.74; Ir 1.92 2.50 10.74; Ir 1.92 5.09 9.96; Ir -3.84 -0.04 -10.79; Ir 3.85 -0.04 -10.79; Ir -3.84 -1.80 10.74; Ir 3.85 -1.80 10.74; Ir 0.00 2.51 -11.46; Ir -1.92 -1.79 -11.46; Ir 1.92 -1.79 -11.46; Ir 1.92 4.26 -10.79; Ir -1.92 -4.34 -10.79; Ir 1.92 -0.08 11.65; Ir -1.92 -0.08 11.65; Ir 3.85 6.02 -9.59; Ir -3.84 2.51 -11.46; Ir 3.85 2.51 -11.46; Ir 0.00 4.21 11.65; Ir -1.92 0.78 -12.37; Ir 1.92 0.78 -12.37; Ir 0.00 1.64 12.52; Ir 0.00 -3.51 -12.37; Ir -1.92 -2.66 12.52; Ir 1.92 -2.66 12.52; Ir 3.85 4.22 11.65; Ir -3.84 -4.38 11.65; Ir -3.84 1.64 12.52; Ir 3.85 1.64 12.52; Ir 0.00 -0.96 -13.27; Ir -3.84 -3.51 -12.37; Ir -1.92 3.34 -13.27; Ir 1.92 3.34 -13.27; Ir -3.84 -0.96 -13.27; Ir 3.85 -0.96 -13.27; Ir 3.85 5.08 -12.37"}, "run_times": ["relaxations with the learned potential PET-MAD, which propose the guest's sites, 3 runs (108 to 150 atoms): 158 to 181 s each on 16 vCPUs (AMD EPYC, Intel Xeon).", "r²SCAN relaxation, 3 runs (108 to 109 atoms): 135 to 273 s each on 8 vCPUs (AMD EPYC).", "r²SCAN single point, with a search for lower electronic states, in the DFT code, 2 runs (108 to 150 atoms): 302 to 1,207 s each on 16 vCPUs (AMD EPYC).", "r²SCAN single point, with a search for lower electronic states, in the DFT code, 9 runs (108 to 150 atoms): 42 to 394 s each on one H200.", "PBEsol stresses of the perfect crystal, for its lattice, in the DFT code (1 atoms): 5 s on 16 vCPUs (AMD EPYC).", "PBEsol single point, with a search for lower electronic states, in the DFT code, 2 runs (108 atoms): 196 to 259 s each on 8 vCPUs (AMD EPYC).", "RPBE stresses of the perfect crystal, for its lattice, in the DFT code (1 atoms): 5 s on 16 vCPUs (AMD EPYC).", "RPBE single point, with a search for lower electronic states, in the DFT code, 2 runs (108 atoms): 175 to 384 s each on 8 vCPUs (AMD EPYC).", "r²SCAN relaxation, 6 runs (150 atoms): 17 to 35 s each on one H200.", "r²SCAN relaxation, 4 runs (150 atoms): 344 to 446 s each on 16 vCPUs (AMD EPYC, Intel Xeon).", "PBEsol single point, with a search for lower electronic states, in the DFT code, 5 runs (150 atoms): 26 to 44 s each on one H200.", "RPBE single point, with a search for lower electronic states, in the DFT code, 2 runs (150 atoms): 31 to 87 s each on one H200.", "RPBE single point, with a search for lower electronic states, in the DFT code, 3 runs (150 atoms): 29 to 44 s each on one H100.", "r²SCAN relaxation, 2 runs (150 atoms): 22 to 24 s each on one H100.", "r²SCAN single point, with a search for lower electronic states, in the DFT code (150 atoms): 130 s on one H100."]}